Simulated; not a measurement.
{"title": "Diffusion of Ag through ordered Ti₂CN, as an interstitial", "series": ["Ag in conducting nitrides, between the sites", "Guests in ordered Ti₂CN, between the sites"], "method": "Plane-wave PAW DFT in our DFT code, in a neutral periodic cell of the ideal crystal, of fixed size, at 0 K, with no zero-point energy or spin–orbit coupling. The learned potential PET-OMat-S 1.0 proposed starting structures, and gives none of the values. r²SCAN relaxed them with quicker settings: a 2×2×2 k-mesh, a smearing of 0.2 eV, coarser grids, larger cores for a host's late metals, and plane waves that fade out around 390 eV. r²SCAN's energies are single points at those structures, on a 6×6×6 mesh (interpolated from a coarser one) with that cutoff at 510 eV and a search for lower electronic and magnetic states, and are extrapolated from a smearing of 0.1 eV to none. PBEsol, RPBE and optB86b-vdW gave single points on the coarse mesh, with spin only where r²SCAN has moments and with those structures stretched to each one's own lattice, and take r²SCAN's correction for the mesh. HSE06 did likewise at r²SCAN's lattice, for r²SCAN's lowest form and highest saddle alone, though a hybrid on so coarse a mesh is unreliable in a conductor.", "search": "The potential found 31 forms and tried 111 paths between them. r²SCAN then made 26 relaxations, screened the saddles that could matter by single points, and made 10 climbing-image elastic bands, from bent starts. No saddle's vibrations were calculated. The search lets the guest push out a host atom that stays near, but adds no other defect to the ideal crystal. This is diffusion through the perfect lattice, while in a real film grain boundaries are often much faster.", "definitions": "The migration barrier is the highest saddle of the lowest path found on which the guest can travel without end, over the defect's lowest form. The highest saddle over the guest's own element is the solution energy plus the barrier. The guest comes from face-centred cubic Ag. The host's formation energy takes its carbon from diamond. A relaxation volume is by how much the defect would swell the crystal at a fixed shape (which the bulk modulus also assumes), and directions are on the conventional cell's three axes.", "known_errors": "Interstitials' barriers in compounds haven't been checked against measurements. In tests, a final mesh 1.6 times as dense moved 9 barriers by 0.01 eV on average (0.4% of their size, and 0.03 eV at most), and 21 vacancies' formation energies by 0.03 eV on average (1.4% of their size, and 0.13 eV at most). Cells of twice the size moved 14 barriers by 0.09 eV on average (3.0% of their size, and 0.39 eV at most), and 12 vacancies' formation energies by 0.07 eV on average (2.3% of their size, and 0.29 eV at most). VASP in our DFT code's place moved 7 barriers by 0.01 eV on average (0.3% of their size, and 0.02 eV at most), and 4 vacancies' formation energies by 0.01 eV on average (0.3% of their size, and 0.02 eV at most). The search can miss a lower path or form. Of 53 routes that a test searched again, twice as hard and with other potentials, 4 ended with a saddle or a resting form over 0.1 eV lower, and 2 with one that much higher, by up to 23% of the barrier. ", "host": {"name": "ordered Ti₂CN", "structure": "rock salt with C and N in the γ-LiFeO₂ order, as a model of the random alloy", "space_group": "I4_1/amd (141)", "r²SCAN lattice constants, Å": [4.272, 4.272, 8.582], "r²SCAN bulk modulus, GPa": 280, "supercell": "128 sites, at least 12.08 Å from their images", "formation energy, eV per atom": {"r²SCAN": -1.54, "PBEsol": -1.47, "RPBE": -1.24, "optB86b-vdW": -1.49}, "r²SCAN mean Bader charges, e": {"Ti": 1.83, "C": -1.9, "N": -1.76}}, "values": {"migration barrier, eV": {"r²SCAN": 1.53, "PBEsol": 1.8, "RPBE": 1.7, "optB86b-vdW": 1.79, "HSE06": 1.39}, "solution energy, eV": {"r²SCAN": 10.94, "PBEsol": 10.5, "RPBE": 10.16, "optB86b-vdW": 10.42}, "highest saddle over the guest's own element, eV": {"r²SCAN": 12.47, "PBEsol": 12.3, "RPBE": 11.86, "optB86b-vdW": 12.21}, "directions": "That barrier is for travel along [1 0 0] or any equivalent.", "migration barrier in all three dimensions, eV": {"r²SCAN": 1.62, "PBEsol": 1.84, "RPBE": 1.71, "optB86b-vdW": 1.81}, "with the guest never resting on a host atom's site": {"lowest such form over the lowest of all, eV": {"r²SCAN": 0.59, "PBEsol": 0.97, "RPBE": 0.84, "optB86b-vdW": 0.96}, "migration barrier from that form, eV": {"r²SCAN": 0.94, "PBEsol": 0.87, "RPBE": 0.87, "optB86b-vdW": 0.85}}, "agreement": "r²SCAN, PBEsol, RPBE and optB86b-vdW put the migration barrier from 1.53 to 1.80 eV, a spread of 18% of r²SCAN's value."}, "rates": {"about": "Each is log₁₀ of a rate in s⁻¹, as ν exp(−E/kT) with that functional's energy. ν is 3 THz, the frequency in a sine-shaped well of the limiting hop's r²SCAN height, length and mass. That leaves out the entropy and the number of equivalent hops, which can add two or more decades, and an error of 0.1 eV is 0.75 decades at 400 °C.", "one interstitial's passages over the highest saddle": {"100 °C": {"r²SCAN": -8.2, "PBEsol": -11.9, "RPBE": -10.5, "optB86b-vdW": -11.8}, "400 °C": {"r²SCAN": 1.0, "PBEsol": -1.0, "RPBE": -0.3, "optB86b-vdW": -1.0}, "800 °C": {"r²SCAN": 5.3, "PBEsol": 4.0, "RPBE": 4.5, "optB86b-vdW": 4.1}}}, "the lowest form, in r²SCAN": {"form": "The guest is on a site of C, 0.13 Å from its centre. Empty or shared site: C (2.9 Å from the guest). An atom of C (2.2 Å from the guest) lies off the sites, 1.29 Å from an atom of C. An atom of C (3.3 Å from the guest) lies off the sites, 1.29 Å from an atom of C.", "guest's nearest atoms' distances, Å": {"C": [2.24], "Ti": [2.39, 2.39, 2.43, 2.43, 2.43, 2.5]}, "guest's Bader charge, e": -0.59, "guest's Bader volume, Å³": 16.1, "guest's moment, μB": 0.0, "relaxation volume, Å³": 25.1, "atoms around the guest (x y z from it, Å)": "C 0.00 1.82 1.31; Ti 2.39 -0.09 -0.13; Ti -2.39 -0.09 -0.13; Ti 0.00 -0.15 2.43; Ti 0.00 2.38 -0.48; Ti 0.00 -2.43 -0.08; Ti 0.00 -0.12 -2.50; N 2.13 -0.09 2.08; N -2.13 -0.09 2.08; N 2.18 2.07 -0.17; N -2.18 2.07 -0.17; C 0.00 -2.23 2.06; N -2.15 -2.22 -0.08; N 2.15 -2.22 -0.08; C 2.14 -0.09 -2.25; C -2.14 -0.09 -2.25; N 0.00 2.03 -2.41; N 0.00 -2.23 -2.24; C 0.00 2.01 2.58"}, "the highest saddle, in r²SCAN": {"on a hop in which": "the guest moves 2.14 Å", "guest's nearest atoms' distances, Å": {"N": [1.92], "C": [1.97, 2.47, 2.47], "Ti": [2.15, 2.25]}, "guest's Bader charge, e": 0.16, "guest's Bader volume, Å³": 12.3, "guest's moment, μB": 0.0, "relaxation volume, Å³": 26.8, "atoms around the guest (x y z from it, Å)": "N -1.54 0.00 -1.15; C 1.13 0.00 1.61; Ti 1.61 0.00 -1.43; Ti -1.43 0.00 1.73; C 1.02 -2.07 -0.89; C 1.02 2.07 -0.89; Ti -1.23 -2.16 -0.93; Ti -1.23 2.16 -0.93; Ti 1.01 -2.12 1.33; Ti 1.01 2.12 1.33; N -1.21 -2.10 1.38; N -1.21 2.10 1.38; N 0.97 0.00 -3.18; Ti -1.24 0.00 -3.09; N 3.35 0.00 -0.82; Ti 3.17 0.00 1.40"}, "path": {"about": "Energies here are r²SCAN's with the quicker settings, over form A, which is the lowest with the final ones. These hops can be repeated without end, and each round advances the guest by 2.14 Å along [1 0 0] on average.", "forms": {"A": {"energy, eV": 0.0, "form": "The guest is on a site of C, 0.13 Å from its centre. Empty or shared site: C (2.9 Å from the guest). An atom of C (2.2 Å from the guest) lies off the sites, 1.29 Å from an atom of C. An atom of C (3.3 Å from the guest) lies off the sites, 1.29 Å from an atom of C."}, "B": {"energy, eV": 0.65, "form": "The guest lies off the sites, 1.78 Å from the nearest."}}, "hops": [{"from": "B", "to": "B", "in which": "the guest moves 2.14 Å", "top, eV": 1.61}]}, "run_times": ["r²SCAN relaxation of the perfect supercell, in our DFT code (128 atoms): 63 s on 16 vCPUs (AMD EPYC).", "r²SCAN single points at the full cutoff, on the fine mesh with a search for lower electronic states, and on the coarse mesh, in our DFT code, 3 runs (128 to 129 atoms): 909 to 5,220 s each on 16 vCPUs (AMD EPYC, Intel Xeon).", "single points in PBEsol, RPBE, optB86b-vdW, in our DFT code, 2 runs (128 to 129 atoms): 143 to 1,109 s each on 8 vCPUs (AMD EPYC).", "relaxations of a reference crystal or molecule in each functional, in our DFT code, 10 runs (1 to 8 atoms): 5 to 119 s each on 8 vCPUs (AMD EPYC).", "a search for forms and paths with the learned potential PET-OMat-S 1.0, which only proposes structures, 2 runs (129 atoms): 1,824 to 2,350 s each on 8 vCPUs (Intel Xeon).", "a stretch of the search for the lowest path, which is many r²SCAN relaxations and elastic bands, in our DFT code, 3 runs (129 atoms): 16 to 3,053 s each on 16 vCPUs (AMD EPYC, Intel Xeon).", "r²SCAN single points at the full cutoff, on the fine mesh with a search for lower electronic states, and on the coarse mesh, in our DFT code, 3 runs (129 atoms): 419 to 804 s each on 32 vCPUs (AMD EPYC, Intel Xeon).", "single points in HSE06, in our DFT code (129 atoms): 52 s on one H100."]}